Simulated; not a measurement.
{"material": "Pbca PdS₂(001) on F-43m ZnSe(100)", "family": "junctions of semiconductors and insulators", "design": {"substrate": "ZnSe", "film": "PdS2", "fit": 1}, "method": "One abrupt interface between two stoichiometric slabs in vacuum, at 0 K, with the film strained to the substrate. Indices are on the axes of each space group's standard setting. Each crystal was relaxed beforehand in r²SCAN+rVV10 in VASP. The learned potential PET-MAD ranked its faces and endings, and with D3 chose the arrangement, and but for magnetic metals and some other magnets set the film's thinning and inner displacements and each slab's far face, which DFT holds as they are. r²SCAN+rVV10 in our DFT code (PAW, 480 eV, dipole correction) relaxed up to 6 Å on each side of the interface, and the same atoms of each slab alone, for up to three pairs of endings. The values are those of the pair with the highest work of separation less the cost of its two cuts, which is the potential's less what the bare slabs gain in DFT. Band edges are those of the unstrained bulk crystals in HSE06, plus any spin–orbit shift from r²SCAN in VASP, lined up by the atoms' potentials in each slab's middle, and followed to the interface along any field there.", "check_against_measurements": {"summary": "The valence offsets were compared with published measurements on 103 pairs, whatever face was measured, and the conduction offsets on 40, many of them derived from measured gaps. They were 0.91 and 0.93 eV off (root mean square). Half of the valence offsets were within 0.38 eV, but 19 missed by over 1 eV, and the worst by 3.9 eV. Sorted afterwards, those with a face that is said to be made neutral by a partly filled plane, or with a warning of a field, did no better than predicting no change, and those with a gap of over 6 eV were about 1.2 eV off. The work and the dipole are unchecked. About a fifth of the library was added after this comparison: most of its magnets, ordered alloys and semimetals, every crystal of over 24 atoms, and those with Pr, Nd or a noble gas.", "properties": {"valence offset": {"bar": "missed, with a mean error in a change of 0.92 eV, against a bar of 0.35 and 1.76 for predicting no change", "least_change_taken_as_resolved": "0.95 eV"}, "conduction offset": {"bar": "missed, with a mean error in a change of 0.70 eV, against a bar of 0.35 and 1.42 for predicting no change", "least_change_taken_as_resolved": "0.95 eV"}}}, "known_limit": "Our DFT code often warns that a k-mesh, which is shifted off Γ, lacks the crystal's symmetry. For 107 bulk crystals with that warning, the HSE06 gaps were within 0.1 eV of VASP's. Its effect on the slabs is untested.", "warnings": ["Nothing tests how far the two crystals would react in time, or whether this interface could be grown. Other faces, endings or oxygen contents can give very different values."], "caution": "Some of these results are doubtful; see the notes after them.", "substrate": {"formula": "ZnSe", "space_group": "F-43m", "lattice_lengths_A": [5.645, 5.645, 5.645], "face": "(100)", "cells_in_the_ending": 2, "outer_planes_before_relaxing": "Zn, Se₂ at 1.4 Å, Zn₂ at 2.8 Å", "on_the_relaxed_bare_face": "each element's outermost atom lies at a depth of 0.0 Å for Zn and 0.1 Å for Se", "hse06_gap_eV": 2.34, "r2scan_rvv10_gap_without_spin_orbit_coupling_eV": 1.87, "spin_orbit_coupling_included": true, "bare_ionisation_energy_eV": 5.85, "bare_electron_affinity_eV": 3.51}, "film": {"formula": "PdS2", "space_group": "Pbca", "lattice_lengths_A": [5.48, 5.559, 7.543], "face": "(001)", "cells_in_the_ending": 1, "outer_planes_before_relaxing": "S₂, Pd₂ at 0.6 Å, S₂ at 1.2 Å", "on_the_relaxed_bare_face": "each element's outermost atom lies at a depth of 0.0 Å for S and 0.6 Å for Pd", "note": "The lattice lengths are the unstrained crystal's, and the bare levels the strained film's.", "hse06_gap_eV": 0.91, "r2scan_rvv10_gap_without_spin_orbit_coupling_eV": 0.12, "spin_orbit_coupling_included": true, "bare_ionisation_energy_eV": 5.4, "bare_electron_affinity_eV": 4.5}, "fit": "1 cell of PdS₂(001) on 2 of ZnSe(100), with [010] along [001], in 31.9 Å² and 64 atoms; the film is strained by +3.0% and +1.5% in the plane and −5.0% along its normal", "values": {"valence_offset_eV": -0.09, "conduction_offset_eV": -1.53, "work_of_separation_J_per_m2": 0.46, "shortest_distance_across_A": 2.59, "interface_dipole_eV": -0.54, "alignment": "between types I and II, as the two valence edges are nearly level"}, "standard_errors": {}, "definitions": {"valence_offset_eV": "The film's valence edge less the substrate's.", "conduction_offset_eV": "The film's conduction edge less the substrate's.", "work_of_separation_J_per_m2": "The energy to part the interface into two relaxed slabs, with the film still strained.", "shortest_distance_across_A": "The shortest distance between an atom of the substrate and one of the film.", "interface_dipole_eV": "How far joining raises the film's levels against the substrate's, from where a common vacuum level puts them."}, "search": ["the learned potential PET-MAD, with D3's dispersion, relaxed 32 placings of 2 pairs of endings, and has a work of separation of 0.50 J/m² for this one", "ZnSe(100) is made neutral by a partly filled outer plane, and ends, before relaxing and in 2 cells of its face, in Zn, Se₂ at 1.4 Å, Zn₂ at 2.8 Å", "PdS₂ ends, before relaxing and in one cell of its face, in S₂, Pd₂ at 0.6 Å, S₂ at 1.2 Å"], "other_endings": ["in the same DFT with ZnSe ending in Se, Zn₂ at 1.4 Å, Se₂ at 2.8 Å, which ranks 0.49 J/m² behind: valence offset +1.80 eV, conduction offset +0.37 eV, dipole −0.03 eV and work of separation 0.26 J/m², with a bare ionisation energy of 7.24 eV for ZnSe and Pd–Se nearest across (its joined cell's furthest atom, of Zn, moved 0.52 Å; less sure, for charge in r²SCAN's own bands and states deep in a bare slab's gap)"], "bonding": "shortest distance across 2.59 Å (S–Zn, the film's atom first); contacts within 1.17 times their covalent radii and 0.7 Å of both atoms' shortest: S–Zn 3.1 per nm² at 2.59 Å", "structure": {"cell_A": [[3.991, 3.991, 0.0], [-3.991, 3.991, 0.0], [0.0, 0.0, 53.76]], "symbols": "Zn Se Se Zn Zn Se Se Zn Zn Se Se Zn Zn Se Se Zn Zn Se Se Zn Zn Se Se Zn Zn Se Se Zn S S Pd Pd S S S S Pd Pd S S S S Pd Pd S S S S Pd Pd S S S S Pd Pd S S S S Pd Pd S S", "substrate_atoms": 28, "positions_from_the_learned_potential_A": [[1.99, 2.0, 7.38], [-0.25, 2.0, 7.5], [0.24, 5.99, 7.5], [3.99, 3.99, 8.96], [-0.0, 3.99, 8.96], [1.99, 3.98, 10.39], [-2.0, 4.0, 10.39], [2.0, 2.0, 11.8], [2.0, 5.99, 11.8], [-0.0, 2.0, 13.21], [-0.0, 5.99, 13.21], [0.0, 0.0, 14.63], [0.0, 3.99, 14.63], [2.0, 3.99, 16.04], [-2.0, 3.99, 16.04], [2.0, 2.0, 17.45], [-2.0, 2.0, 17.45], [0.0, 2.0, 18.86], [0.0, 5.99, 18.86], [-3.98, 3.99, 20.29], [-0.01, 3.99, 20.28], [1.99, 3.99, 21.65], [-1.98, 3.99, 21.69], [2.01, 2.02, 23.11], [1.98, 5.96, 23.12], [0.01, 1.76, 24.51], [-0.0, 6.2, 24.56], [-0.2, 3.97, 25.08], [-0.07, 6.49, 46.38], [0.79, 1.63, 46.38], [2.81, 4.5, 45.77], [-1.19, 4.52, 45.77], [-2.31, 2.52, 45.25], [0.82, 3.39, 45.25], [-0.3, 0.54, 42.79], [-1.17, 5.4, 42.79], [0.82, 6.52, 42.22], [0.82, 2.53, 42.22], [1.94, 4.51, 41.66], [-1.19, 3.65, 41.66], [-0.05, 6.51, 39.21], [0.81, 1.65, 39.21], [2.82, 4.52, 38.64], [-1.17, 4.52, 38.64], [-2.29, 2.54, 38.08], [0.83, 3.4, 38.07], [-0.3, 0.54, 35.63], [-1.17, 5.39, 35.63], [0.82, 6.52, 35.06], [0.82, 2.53, 35.06], [1.94, 4.51, 34.49], [-1.19, 3.65, 34.49], [-0.05, 6.51, 32.04], [0.81, 1.65, 32.04], [2.82, 4.52, 31.48], [-1.17, 4.53, 31.48], [-2.29, 2.54, 30.91], [0.83, 3.41, 30.91], [-0.29, 0.57, 28.46], [-1.15, 5.47, 28.46], [0.83, 6.56, 27.89], [0.83, 2.58, 27.94], [1.94, 4.55, 27.33], [-1.17, 3.68, 27.37]], "relaxed_positions_A": [[1.99, 2.0, 7.38], [-0.25, 2.0, 7.5], [0.24, 5.99, 7.5], [3.99, 3.99, 8.96], [-0.0, 3.99, 8.96], [1.99, 3.98, 10.39], [-2.0, 4.0, 10.39], [2.0, 2.0, 11.8], [2.0, 5.99, 11.8], [0.0, 2.0, 13.21], [0.0, 5.99, 13.21], [0.0, 0.0, 14.63], [0.0, 3.99, 14.63], [2.0, 3.99, 16.04], [-2.0, 3.99, 16.04], [2.0, 2.0, 17.45], [-2.0, 2.0, 17.45], [0.0, 2.0, 18.86], [0.0, 5.99, 18.86], [-3.98, 3.99, 20.28], [-0.01, 3.99, 20.26], [1.98, 3.99, 21.66], [-1.98, 3.98, 21.69], [2.0, 2.02, 23.09], [1.98, 5.96, 23.11], [0.02, 1.75, 24.53], [-0.0, 6.22, 24.57], [-0.18, 3.98, 24.96], [-0.07, 6.5, 46.41], [0.8, 1.64, 46.41], [2.82, 4.51, 45.8], [-1.19, 4.53, 45.8], [-2.3, 2.54, 45.28], [0.82, 3.4, 45.28], [-0.29, 0.55, 42.82], [-1.16, 5.41, 42.82], [0.83, 6.53, 42.25], [0.83, 2.54, 42.25], [1.95, 4.52, 41.68], [-1.18, 3.66, 41.68], [-0.05, 6.52, 39.24], [0.81, 1.67, 39.24], [2.82, 4.53, 38.67], [-1.17, 4.54, 38.67], [-2.29, 2.55, 38.1], [0.84, 3.41, 38.1], [-0.3, 0.55, 35.65], [-1.16, 5.41, 35.65], [0.83, 6.53, 35.08], [0.83, 2.54, 35.08], [1.95, 4.52, 34.52], [-1.18, 3.66, 34.52], [-0.05, 6.52, 32.07], [0.81, 1.67, 32.07], [2.82, 4.54, 31.5], [-1.17, 4.54, 31.5], [-2.29, 2.55, 30.92], [0.84, 3.42, 30.93], [-0.3, 0.58, 28.44], [-1.17, 5.47, 28.45], [0.81, 6.56, 27.85], [0.82, 2.57, 27.9], [1.94, 4.55, 27.29], [-1.19, 3.69, 27.33]], "largest_force_eV_per_A": 0.011}, "notes_on_the_results": {"warnings": ["ZnSe's bare levels, and so the dipole, are those of its partly filled plane, and may be far from a real surface's. So may the line-up, where the crystals hardly bond.", "Alone, the slab of PdS₂ has states deep in its gap, as a face that isn't fully reconstructed does. Its bare levels, the dipole and the work may therefore be far from a real surface's, and so may the line-up where the crystals hardly bond.", "The joined cell has next to no gap in r²SCAN, so the offsets depend on how the states there are filled.", "Alone, the slab of ZnSe has rearranged, moving an atom of Zn by 1.2 Å, much as in the joined cell. Its bare levels are that slab's, and the work is measured against it."]}, "run_times": ["structure search with the learned potential PET-MAD and D3 (64 atoms): 107 s on 16 vCPUs (AMD EPYC).", "r²SCAN+rVV10 potentials and edges of a bulk crystal in our DFT code, 2 runs (2 to 12 atoms): 5 s each on 16 vCPUs (AMD EPYC, Intel Xeon).", "HSE06 band edges of a bulk crystal in our DFT code, 2 runs (2 to 12 atoms): 6 to 8 s each on 16 vCPUs (AMD EPYC).", "r²SCAN+rVV10 relaxation of a slab in our DFT code, 5 runs (28 to 64 atoms): 27 to 228 s each on 16 vCPUs (AMD EPYC, Intel Xeon).", "r²SCAN+rVV10 single point of a slab in our DFT code, 5 runs (28 to 64 atoms): 17 to 64 s each on 16 vCPUs (AMD EPYC, Intel Xeon)."]}